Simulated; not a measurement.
{"formula": "Y5As4S", "space_group": "I4/m", "property": "orbital make-up of the electronic states", "method": {"name": "r²SCAN, with Löwdin's projections of the states", "program": "our DFT code", "known_error": "In our tests on 61 crystals, our DFT code and VASP agreed within 0.05 eV on a centre and 1 point on a share nine times in ten, but another choice of orbitals often changes a share by 10 to 60% of itself, and typically moves a centre by 0.1 eV, or by 0.3 for an early metal's d and 0.7 for a metal's p."}, "notes": ["Our DFT code projects the states on free atoms' orbitals, made orthogonal by Löwdin's method, and our own script averages over energy, so counts and shares are approximate.", "A shell's centre is the mean energy of the middle 80% of its filled states, over all its element's atoms, and its marks are the means around their 10% and 90% points. Its count includes its share of the bonds, so a formally empty shell has one too.", "Energies are from the Fermi level, and states are counted down to −17 eV. A shell may have gaps between its marks, so its centre is a mean and needn't be a level. Weight in a distant band can pull a mark far out, and the centre too.", "Densities of states are of both spins, and are converged to about 5%, except beside narrow peaks and in dips. Those at the Fermi level are averaged over about 0.1 eV, so beside a steep edge they take in its tail.", "The rest of the states lies in shells that aren't named, such as most elements' outer s, or in no orbital, as between the atoms. Most metals' empty p shells aren't projected on, so their neighbours' counts and shares take in part of that weight.", "The d shell of Y is wide enough to take in part of the neighbours' states, so its weight in the filled states and at the Fermi level can be too high."], "values": {"filled_shells": {"Y 4d": {"electrons_per_atom": 2.0, "centre_eV": null, "lower_mark_eV": null, "upper_mark_eV": -1.3}, "As 4s": {"electrons_per_atom": 1.5, "centre_eV": -11.1, "lower_mark_eV": -11.5, "upper_mark_eV": -10.6}, "As 4p": {"electrons_per_atom": 4.0, "centre_eV": -3.0, "lower_mark_eV": -4.3, "upper_mark_eV": -1.9}, "S 3p": {"electrons_per_atom": 4.7, "centre_eV": -4.86, "lower_mark_eV": -5.4, "upper_mark_eV": -3.4}}, "states_at_the_fermi_level_per_eV_per_atom": 0.19, "mean_states_per_eV_per_atom_in_ranges_from_the_fermi_level": {"−1.5 to 0 eV": 0.093, "−0.3 to 0 eV": 0.16, "0 to 0.3 eV": 0.22, "0 to 1.5 eV": 0.37}, "shares_at_the_fermi_level_percent": {"Y 4d": 80, "As 4p": 13, "S 3p": 2, "the rest": 4}, "states_at_the_fermi_level_per_eV_per_atom_of_its_element": {"Y 4d": 0.3, "As 4s": 0.001, "As 4p": 0.063, "S 3p": 0.035}}, "structure": {"cell": {"a": 9.122, "c": 5.767}, "sites": [["Y", "2a", 0, 0, 0], ["Y", "8h", 0.1994, 0.3995, 0], ["As", "8h", 0.0996, 0.7013, 0], ["S", "2b", 0, 0, 0.5]], "relaxed_in": "r²SCAN", "starting_structure": "a guess, made by putting other elements into another crystal's structure, and relaxing or resizing it with learned potentials"}, "ground_state": {"method": "r²SCAN", "program": "our DFT code", "energy_above_hull_meV_per_atom": 0, "magnetic_order": "none"}, "notes_on_the_results": {"notes": ["Part of Y 4d lies far down, among the s bands, which pull its lower mark down to −9.6 eV, and can pull its centre too, which comes out at −3.63 eV, so neither is given as a value.", "Within 1.5 eV of the Fermi level the density of states, per eV and atom and averaged over about 0.1 eV, is highest (0.55) at the upper end of that range. Within 1.5 eV of the Fermi level it is lowest (0.041) at −1.00 eV."]}, "run_times": {"this_property": ["Our DFT code, r²SCAN single point with density of states (10 atoms, 7×7×7 k-mesh, 14×14×14 k-mesh for the density of states): 36 s on 16 vCPUs (AMD EPYC)."]}}